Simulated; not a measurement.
{"material": "P4/mbm YB₄(100) on F-43m CuBr(111)A", "family": "metals on semiconductors and insulators", "design": {"substrate": "CuBr", "film": "YB4", "fit": 1}, "method": "One abrupt interface between two stoichiometric slabs in vacuum, at 0 K, with the film strained to the substrate. Indices are on the axes of each space group's standard setting. Each crystal was relaxed beforehand in r²SCAN+rVV10 in VASP. The learned potential PET-MAD ranked its faces and endings, and with D3 chose the arrangement, and but for magnetic metals and some other magnets set the film's thinning and inner displacements and each slab's far face, which DFT holds as they are. r²SCAN+rVV10 in our DFT code (PAW, 480 eV, dipole correction) relaxed up to 6 Å on each side of the interface, and the same atoms of each slab alone, for up to three pairs of endings. The values are those of the pair with the highest work of separation less the cost of its two cuts, which is the potential's less what the bare slabs gain in DFT. Band edges are those of the unstrained bulk crystals in HSE06, plus any spin–orbit shift from r²SCAN in VASP, lined up by the atoms' potentials in each slab's middle, and followed to the interface along any field there.", "check_against_measurements": {"summary": "The barriers were compared with published measurements on 249 pairs, whatever face was measured and with a pair's two barriers related by its measured gap, and were 0.45 eV off for electrons and 0.53 for holes (root mean square), with the largest misses on wide gaps. Their differences between two substrates under one metal beat predicting none, though for electrons only narrowly without the gaps of over 5 eV, but those between two metals on one substrate didn't: they were 0.44 eV off against 0.38, though 70% of those measured at 0.2 eV or more had the right sign. The works were compared with those of 62 pairs, mostly from liquid drops on ceramics or glass and then raised by 28% (the median by which the solid metals' calculated surface energies exceed their liquids' measured surface tensions), and were 0.76 J/m² too high on average, most of all on nitrides, SiC and diamond, and their differences were worse than predicting none (1.04 against 0.54 J/m²). The dipole is unchecked. Where two metals' barriers were calculated to differ by 0.65 eV or more, the measured difference was typically a third of that, so a ranking of metals is the calculation's, and may not hold in real contacts. The 25 electron barriers that were calculated at 0.6 eV or less, with 1.5 eV or more for holes, were 0.5 eV too low on average. About a fifth of the library was added after this comparison: most of its magnets, ordered alloys and semimetals, every crystal of over 24 atoms, and those with Pr, Nd or a noble gas. Eleven electron barriers with those metals, seven of them Cr's, were then 0.77 eV off, or 0.43 without Cr on BN, which was 2.2 eV too low. Three more were stopped unfinished.", "properties": {"electron barrier": {"bar": "missed, with an error in a change of substrate of 0.63 eV, against a bar of 0.40 and 1.31 for predicting no change", "least_change_taken_as_resolved": "0.65 eV"}, "hole barrier": {"bar": "missed, with an error in a change of substrate of 0.80 eV, against a bar of 0.40 and 1.71 for predicting no change", "least_change_taken_as_resolved": "0.8 eV"}}, "failed": {"a barrier's change between two metals on one substrate": "an error of 0.44 eV, against a bar of 0.40 and 0.38 for predicting no change", "work of separation": "an error in a change of 1.04 J/m², against a bar of 0.45 and 0.54 for predicting no change"}}, "known_limit": "Against measurements of liquid metals on crystals with a gap, this method's works of separation did worse than predicting no change. They are those of ideal, clean faces, and can be many times the measured ones, above all on diamond, SiC and nitrides. Our DFT code often warns that a k-mesh, which is shifted off Γ, lacks the crystal's symmetry. For 107 bulk crystals with that warning, the HSE06 gaps were within 0.1 eV of VASP's. Its effect on the slabs is untested.", "warnings": ["Nothing tests how far the two crystals would react in time, or whether this interface could be grown. Other faces, endings or oxygen contents can give very different values."], "caution": "Some of these results are doubtful; see the notes after them.", "substrate": {"formula": "CuBr", "space_group": "F-43m", "lattice_lengths_A": [5.624, 5.624, 5.624], "face": "(111)A", "cells_in_the_ending": 4, "outer_planes_before_relaxing": "Br, Cu₄ at 2.4 Å", "on_the_relaxed_bare_face": "each element's outermost atom lies at a depth of 0.0 Å for Br and 1.6 Å for Cu", "hse06_gap_eV": 2.19, "r2scan_rvv10_gap_without_spin_orbit_coupling_eV": 0.88, "spin_orbit_coupling_included": true, "bare_ionisation_energy_eV": 7.73, "bare_electron_affinity_eV": 5.55}, "film": {"formula": "YB4", "space_group": "P4/mbm", "lattice_lengths_A": [7.096, 7.096, 4.013], "face": "(100)", "cells_in_the_ending": 1, "outer_planes_before_relaxing": "YB, B at 0.7 Å, B₃ at 1.2 Å, B at 1.6 Å", "on_the_relaxed_bare_face": "each element's outermost atom lies at a depth of 0.0 Å for B and 0.0 Å for Y", "note": "The lattice lengths are the unstrained crystal's, and the bare levels the strained film's.", "bare_work_function_eV": 3.82}, "fit": "2 cells of YB₄(100) on 4 of CuBr(111)A, with [01-1] along [10-1], in 54.8 Å² and 136 atoms; the film is strained by −0.9% and −2.9% in the plane and +0.7% along its normal", "values": {"electron_barrier_eV": 0.86, "hole_barrier_eV": 1.33, "work_of_separation_J_per_m2": 2.35, "shortest_distance_across_A": 1.96, "interface_dipole_eV": -2.59}, "standard_errors": {}, "definitions": {"electron_barrier_eV": "The substrate's conduction edge less the Fermi level.", "hole_barrier_eV": "The Fermi level less the substrate's valence edge.", "work_of_separation_J_per_m2": "The energy to part the interface into two relaxed slabs, with the film still strained.", "shortest_distance_across_A": "The shortest distance between an atom of the substrate and one of the film.", "interface_dipole_eV": "How far joining raises the film's levels against the substrate's, from where a common vacuum level puts them."}, "search": ["the learned potential PET-MAD, with D3's dispersion, relaxed 32 placings of 2 pairs of endings, and has a work of separation of 2.34 J/m² for this one", "CuBr(111)A is made neutral by a partly filled outer plane, and ends, before relaxing and in 4 cells of its face, in Br, Cu₄ at 2.4 Å", "YB₄ ends, before relaxing and in one cell of its face, in YB, B at 0.7 Å, B₃ at 1.2 Å, B at 1.6 Å"], "other_endings": ["in the same DFT with CuBr ending in Cu₃, Br₄ at 0.8 Å, which ranks 0.36 J/m² behind: electron barrier 1.27 eV, hole barrier 0.92 eV, dipole −0.97 eV and work of separation 1.79 J/m², with a bare ionisation energy of 5.70 eV for CuBr and B–Cu nearest across (its joined cell's furthest atom, of Cu, moved 1.63 Å; less sure, for a field in a slab, a rearranged joined cell and a rearranged bare slab)"], "bonding": "shortest distance across 1.96 Å (B–Cu, the film's atom first); contacts within 1.17 times their covalent radii and 0.7 Å of both atoms' shortest: B–Cu 7.3 per nm² at 1.96–2.48 Å, B–Br 1.8 per nm² at 2.06 Å, Y–Br 3.7 per nm² at 3.11–3.14 Å", "structure": {"cell_A": [[7.953, 0.0, 0.0], [-3.976, 6.887, 0.0], [0.0, 0.0, 50.4]], "symbols": "Br Br Br Cu Cu Cu Cu Br Br Br Br Cu Cu Cu Cu Br Br Br Br Cu Cu Cu Cu Br Br Br Br Cu Cu Cu Cu Br Br Br Br Cu Cu Cu Cu Br Br Br Br Cu Cu Cu Cu Br Br Br Br Cu Cu Cu Cu Br Y B B B B B B B B Y Y B B B B B B B B Y Y B B B B B B B B Y Y B B B B B B B B Y Y B B B B B B B B Y Y B B B B B B B B Y Y B B B B B B B B Y Y B B B B B B B B Y", "substrate_atoms": 56, "positions_from_the_learned_potential_A": [[1.96, 5.8, 7.11], [3.96, 2.24, 7.11], [-1.9, 5.74, 7.12], [4.01, 6.07, 8.3], [5.26, 3.83, 8.3], [3.99, 0.0, 8.02], [2.7, 3.87, 8.3], [0.01, 0.1, 10.54], [-1.9, 3.39, 10.54], [3.98, 0.0, 10.46], [1.91, 3.4, 10.54], [2.07, 1.11, 11.37], [0.01, 4.68, 11.37], [5.9, 1.1, 11.37], [3.99, 4.59, 10.54], [1.99, 1.15, 13.77], [0.0, 4.59, 13.77], [5.96, 1.15, 13.77], [3.98, 4.59, 13.77], [3.98, 2.3, 14.58], [1.99, 5.74, 14.58], [0.0, 2.3, 14.58], [-1.99, 5.74, 14.58], [3.98, 2.3, 17.01], [1.99, 5.74, 17.01], [0.0, 2.3, 17.01], [-1.99, 5.74, 17.01], [-1.99, 3.44, 17.83], [-3.98, 6.89, 17.83], [1.99, 3.44, 17.83], [0.0, 6.89, 17.83], [-1.99, 3.44, 20.26], [-3.98, 6.89, 20.26], [1.99, 3.44, 20.26], [0.0, 6.89, 20.26], [0.0, 4.59, 21.07], [1.99, 1.15, 21.07], [3.98, 4.59, 21.07], [5.96, 1.15, 21.07], [0.03, 4.67, 23.51], [1.92, 1.03, 23.52], [4.0, 4.58, 23.46], [5.96, 1.42, 23.52], [2.09, 6.0, 23.98], [3.7, 2.4, 24.41], [-1.98, 5.63, 24.45], [0.23, 2.47, 24.47], [2.16, 5.55, 26.37], [4.01, 1.79, 26.77], [-2.24, 5.46, 26.87], [-0.12, 2.01, 26.88], [3.69, 6.51, 28.14], [5.49, 3.31, 28.14], [2.86, 1.61, 28.87], [2.04, 3.16, 26.31], [0.46, 4.82, 28.89], [5.03, 0.57, 43.29], [2.5, 1.4, 43.28], [3.66, 6.66, 42.52], [1.11, 0.59, 42.48], [2.74, 0.17, 42.1], [1.56, 2.22, 42.1], [3.21, 1.8, 41.71], [4.62, 2.63, 41.39], [1.93, 1.07, 40.81], [-2.7, 5.28, 40.78], [4.2, 0.08, 39.8], [4.89, 2.78, 39.7], [1.61, 0.89, 39.13], [0.2, 0.07, 38.74], [4.52, 3.93, 38.47], [5.71, 1.88, 38.47], [4.05, 2.3, 38.2], [2.63, 1.49, 37.84], [3.35, 6.47, 37.22], [-1.94, 5.72, 37.17], [5.02, 0.56, 36.21], [2.35, 1.31, 36.16], [3.63, 6.66, 35.54], [1.07, 0.57, 35.18], [2.72, 0.15, 34.91], [1.54, 2.21, 34.91], [3.18, 1.79, 34.63], [4.6, 2.61, 34.26], [1.89, 1.04, 33.67], [-2.75, 5.24, 33.58], [4.22, 0.13, 32.62], [4.9, 2.78, 32.57], [1.6, 0.89, 31.97], [0.19, 0.06, 31.63], [4.51, 3.92, 31.31], [5.69, 1.87, 31.3], [4.05, 2.3, 31.0], [2.6, 1.48, 30.79], [3.34, 6.46, 30.1], [-2.05, 5.72, 29.95], [3.04, 4.01, 43.29], [0.51, 4.84, 43.28], [5.65, 3.22, 42.52], [-0.88, 4.03, 42.48], [0.75, 3.62, 42.1], [-0.43, 5.66, 42.1], [1.22, 5.25, 41.71], [2.63, 6.07, 41.39], [-0.06, 4.51, 40.81], [-0.71, 1.84, 40.78], [2.21, 3.53, 39.8], [2.9, 6.22, 39.7], [-0.38, 4.33, 39.13], [-1.78, 3.51, 38.74], [6.51, 0.49, 38.47], [3.72, 5.32, 38.47], [2.07, 5.74, 38.2], [0.65, 4.93, 37.84], [5.34, 3.03, 37.22], [0.05, 2.28, 37.17], [3.03, 4.0, 36.21], [0.37, 4.75, 36.16], [5.62, 3.21, 35.54], [-0.92, 4.02, 35.18], [0.74, 3.6, 34.91], [-0.45, 5.65, 34.9], [1.2, 5.24, 34.63], [2.61, 6.06, 34.28], [-0.08, 4.49, 33.67], [-0.77, 1.81, 33.57], [2.26, 3.52, 32.63], [2.91, 6.23, 32.6], [-0.38, 4.32, 31.98], [-1.79, 3.51, 31.6], [6.5, 0.48, 31.31], [3.71, 5.31, 31.33], [2.09, 5.74, 31.12], [0.69, 4.93, 30.92], [5.36, 3.05, 30.07], [-0.01, 2.17, 29.93]], "relaxed_positions_A": [[1.96, 5.8, 7.11], [3.96, 2.24, 7.11], [-1.9, 5.74, 7.12], [4.01, 6.07, 8.3], [5.26, 3.83, 8.3], [3.99, 0.0, 8.02], [2.7, 3.87, 8.3], [0.01, 0.1, 10.54], [-1.9, 3.39, 10.54], [3.98, 0.0, 10.46], [1.91, 3.4, 10.54], [2.07, 1.11, 11.37], [0.01, 4.68, 11.37], [5.9, 1.1, 11.37], [3.99, 4.59, 10.54], [1.99, 1.15, 13.77], [0.0, 4.59, 13.77], [5.96, 1.15, 13.77], [3.98, 4.59, 13.77], [3.98, 2.3, 14.58], [1.99, 5.74, 14.58], [0.0, 2.3, 14.58], [-1.99, 5.74, 14.58], [3.98, 2.3, 17.01], [1.99, 5.74, 17.01], [0.0, 2.3, 17.01], [-1.99, 5.74, 17.01], [-1.99, 3.44, 17.83], [-3.98, 6.89, 17.83], [1.99, 3.44, 17.83], [0.0, 6.89, 17.83], [-1.99, 3.44, 20.26], [-3.98, 6.89, 20.26], [1.99, 3.44, 20.26], [0.0, 6.89, 20.26], [0.0, 4.59, 21.07], [1.99, 1.15, 21.07], [3.98, 4.59, 21.07], [5.96, 1.15, 21.07], [0.05, 4.67, 23.51], [1.93, 1.02, 23.52], [4.0, 4.57, 23.45], [5.97, 1.42, 23.51], [2.09, 6.02, 24.02], [3.72, 2.38, 24.41], [-1.98, 5.62, 24.47], [0.23, 2.47, 24.49], [2.2, 5.49, 26.37], [4.05, 1.77, 26.76], [-2.23, 5.47, 26.87], [-0.11, 1.99, 26.86], [3.71, 6.51, 28.15], [5.45, 3.35, 28.14], [2.9, 1.66, 28.88], [2.04, 3.1, 26.41], [0.46, 4.83, 28.89], [5.03, 0.57, 43.31], [2.5, 1.4, 43.3], [3.65, 6.66, 42.54], [1.1, 0.59, 42.49], [2.73, 0.17, 42.12], [1.55, 2.22, 42.12], [3.2, 1.8, 41.72], [4.61, 2.63, 41.4], [1.92, 1.07, 40.83], [-2.7, 5.28, 40.79], [4.19, 0.09, 39.82], [4.89, 2.78, 39.72], [1.61, 0.89, 39.14], [0.2, 0.07, 38.76], [4.52, 3.93, 38.49], [5.7, 1.88, 38.49], [4.05, 2.3, 38.21], [2.63, 1.49, 37.86], [3.34, 6.47, 37.24], [-1.95, 5.72, 37.18], [5.01, 0.56, 36.23], [2.35, 1.31, 36.17], [3.62, 6.66, 35.55], [1.06, 0.57, 35.2], [2.72, 0.16, 34.93], [1.53, 2.21, 34.93], [3.18, 1.79, 34.64], [4.6, 2.61, 34.28], [1.88, 1.05, 33.68], [-2.76, 5.26, 33.63], [4.21, 0.13, 32.67], [4.9, 2.78, 32.58], [1.59, 0.89, 32.0], [0.18, 0.07, 31.64], [4.51, 3.92, 31.32], [5.68, 1.88, 31.29], [4.03, 2.29, 31.0], [2.59, 1.48, 30.8], [3.35, 6.47, 30.1], [-2.02, 5.74, 29.99], [3.04, 4.01, 43.31], [0.51, 4.84, 43.3], [5.64, 3.22, 42.54], [-0.89, 4.03, 42.49], [0.75, 3.62, 42.12], [-0.44, 5.66, 42.12], [1.21, 5.25, 41.72], [2.63, 6.07, 41.4], [-0.06, 4.51, 40.83], [-0.71, 1.84, 40.79], [2.21, 3.53, 39.82], [2.9, 6.22, 39.72], [-0.38, 4.33, 39.14], [-1.79, 3.52, 38.76], [6.51, 0.49, 38.49], [3.71, 5.32, 38.49], [2.06, 5.74, 38.21], [0.64, 4.93, 37.86], [5.33, 3.03, 37.24], [0.04, 2.28, 37.18], [3.02, 4.0, 36.23], [0.36, 4.75, 36.17], [5.61, 3.21, 35.55], [-0.92, 4.02, 35.2], [0.73, 3.61, 34.93], [-0.46, 5.65, 34.92], [1.19, 5.24, 34.64], [2.61, 6.07, 34.29], [-0.1, 4.5, 33.68], [-0.76, 1.81, 33.62], [2.25, 3.51, 32.67], [2.9, 6.23, 32.6], [-0.39, 4.31, 32.0], [-1.8, 3.51, 31.6], [6.49, 0.48, 31.31], [3.7, 5.32, 31.33], [2.07, 5.74, 31.11], [0.68, 4.93, 30.94], [5.34, 3.05, 30.08], [0.01, 2.19, 29.96]], "largest_force_eV_per_A": 0.038}, "notes_on_the_results": {"warnings": ["CuBr's bare levels, and so the dipole, are those of its partly filled plane, and may be far from a real surface's. So may the line-up, where the crystals hardly bond.", "The joined cell has rearranged, moving an atom of Cu in CuBr by 2.4 Å, and another search could end elsewhere.", "The crystals have begun to react or mix, and the values include that. These atoms have lost at least half of their shortest bonds to their own crystal, and are bonded to the other: 1 Cu of CuBr (from Br to B) and 1 Br of CuBr (from Cu to B).", "Alone, the slab of CuBr has rearranged, moving an atom of Cu by 2.7 Å. Its bare levels are that slab's, and the work is measured against it."]}, "run_times": ["structure search with the learned potential PET-MAD and D3 (136 atoms): 420 s on 16 vCPUs (AMD EPYC).", "r²SCAN+rVV10 potentials and edges of a bulk crystal in our DFT code (2 atoms): 6 s on 16 vCPUs (AMD EPYC).", "HSE06 band edges of a bulk crystal in our DFT code (2 atoms): 6 s on 16 vCPUs (AMD EPYC).", "r²SCAN+rVV10 relaxation of a slab in our DFT code, 5 runs (56 to 136 atoms): 64 to 252 s each on 16 vCPUs (Intel Xeon).", "r²SCAN+rVV10 single point of a slab in our DFT code, 5 runs (56 to 136 atoms): 154 to 1,324 s each on 16 vCPUs (Intel Xeon)."]}